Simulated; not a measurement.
{"formula": "Mn3Ga4", "space_group": "C2/m", "property": "Bader charges", "method": {"name": "r²SCAN, with Bader's analysis of the density", "program": "our DFT code", "known_error": "In our tests on over 100 crystals, our DFT code's and VASP's mean charges of an element differed by 0.01 e in the median, and by about 0.3 e at most, in perchlorates, where our DFT code's match a calculation with all the electrons."}, "notes": ["Sites are numbered by element in the order of the structure's list, and are given only where an element's atoms differ by 0.05 e or more.", "A Bader charge is not an oxidation state: in a salt it's usually smaller, and in an alloy it also counts how the atoms share the space.", "Our own script averages the atoms' charges, and gives any maximum of the density on a bond between two like atoms of a non-metal or metalloid to those atoms.", "Electrons between the atoms, as in an electride, count as an atom's unless the density has a maximum there.", "The remaining notes are on the crystal's structure and ground state.", "r²SCAN can give a metal moments that are too large, or that the real one lacks, and can choose the wrong order.", "r²SCAN's large moments on Mn made several metals' volumes over 5% too large in our tests."], "caution": "The crystal's structure or ground state is in some doubt; see the notes after the results.", "structure": {"cell": {"a": 10.341, "b": 8.022, "c": 8.015, "beta": 106.83}, "sites": [["Mn", "2a", 0, 0, 0], ["Mn", "4i", 0.2326, 0, 0.6347], ["Mn", "4i", 0.4915, 0, 0.3181], ["Mn", "8j", 0.1346, 0.209, 0.849], ["Ga", "4i", 0.0335, 0, 0.3457], ["Ga", "4i", 0.2751, 0, 0.0623], ["Ga", "8j", 0.1107, 0.2878, 0.158], ["Ga", "8j", 0.1448, 0.2986, 0.5456]], "relaxed_in": "r²SCAN", "starting_structure": "a guess, made by putting other elements into another crystal's structure, and relaxing or resizing it with learned potentials"}, "values": {"mean_charges_e": {"Mn": 0.26, "Ga": -0.2}, "charges_of_unlike_sites_e": {"Mn1": 0.27, "Mn2": 0.27, "Mn3": 0.31, "Mn4": 0.23, "Ga1": -0.22, "Ga2": -0.27, "Ga3": -0.18, "Ga4": -0.17}, "mean_basin_volumes_Å3": {"Mn": 12.9, "Ga": 16.9}}, "ground_state": {"method": "r²SCAN", "program": "our DFT code", "energy_above_hull_meV_per_atom": 58, "magnetic_order": "antiferromagnetic"}, "notes_on_the_results": {"notes": ["The remaining notes are on the crystal's structure and ground state.", "In its magnetic order, a distortion shifts atoms by up to 0.06 Å, which is averaged out in the structure that is given."]}, "run_times": {"this_property": ["Our DFT code, r²SCAN single point with Bader charges (42 atoms, 160 k-points, spin-polarised): 19 min on 16 vCPUs (AMD EPYC)."]}}